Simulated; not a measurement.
{"formula": "Fr2RbF3", "space_group": "Immm", "property": "Bader charges", "method": {"name": "r²SCAN, with Bader's analysis of the density", "program": "our DFT code", "known_error": "In our tests on over 100 crystals, our DFT code's and VASP's mean charges of an element differed by 0.01 e in the median, and by about 0.3 e at most, in perchlorates, where our DFT code's match a calculation with all the electrons."}, "notes": ["A Bader charge is not an oxidation state: in a salt it's usually smaller, and in an alloy it also counts how the atoms share the space.", "Our own script averages the atoms' charges, and gives any maximum of the density on a bond between two like atoms of a non-metal or metalloid to those atoms.", "The values leave out spin–orbit coupling.", "The remaining notes are on the crystal's structure and ground state.", "Nearly all the compounds of Fr from which the hull is built are copies of like elements' compounds, so a missing competing phase is likelier than usual.", "The gap of a halide in r²SCAN is typically 25 to 35% too narrow, by our tests.", "With spin–orbit coupling a gap in r²SCAN is usually too narrow, so it needn't be nearer the real one than the gap without."], "values": {"mean_charges_e": {"Fr": 0.9, "Rb": 0.89, "F": -0.9}, "mean_basin_volumes_Å3": {"Fr": 39.6, "Rb": 27.5, "F": 18.4}}, "structure": {"cell": {"a": 4.221, "b": 6.008, "c": 12.767}, "sites": [["Fr", "4i", 0, 0, 0.3324], ["Rb", "2a", 0, 0, 0], ["F", "2d", 0.5, 0, 0.5], ["F", "4j", 0.5, 0, 0.1497]], "relaxed_in": "r²SCAN", "starting_structure": "a guess, made by putting other elements into another crystal's structure, with its cell estimated from like compounds, by learned potentials and a fit to DFT's volumes"}, "ground_state": {"method": "r²SCAN", "program": "our DFT code", "energy_above_hull_meV_per_atom": 12, "magnetic_order": "none"}, "run_times": {"this_property": ["Our DFT code, r²SCAN single point with Bader charges (6 atoms, 243 k-points): 11 s on 4 vCPUs (Intel Xeon)."]}}